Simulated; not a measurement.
{"series": "The (010) films of PtSi (MnP type)", "what_changes": "the thickness", "about": "These values are gathered from the members' own records, and the series may have further members that aren't given here. A pair of members is compared in the methods that have both. The methods disagree on it if two put it in opposite orders, each by more than any stated margin, and it's otherwise too close to tell if one is within that margin. Signs are counted likewise. A percentage is null where the mean size is within the margin. Agreement between methods doesn't show that they're right.", "quantities": [{"quantity": "the ballistic conductance per area along [100], in 1/(fΩ m²)", "methods_and_checks": ["Plane-wave DFT in VASP, for perfect, free-standing cuts through the crystal, relaxed in r²SCAN in their shortest repeat, and scaled to each other method's lattice. PBEsol+SOC has spin–orbit coupling. Sizes are nominal. The ballistic conductance counts the open channels at 300 K, and isn't a resistivity. It hasn't been checked against measurements."], "members": [{"member": "0.18 nm, of Pt2Si2", "note": "As cut, this single layer is a row of separate chains, rather than a bonded sheet. An atom moved by 0.7 Å from the ideal cut, so this has partly rebuilt itself, and may no longer have the named faces or the crystal's packing. In r²SCAN and PBEsol the conductance changes by over half within 0.1 eV of the chemical potential, so a small error in the levels would move it much. In RPBE it has a gap, so only thermal carriers conduct, and their number is very unsure, as these functionals usually underestimate gaps. The work function is then counted from within that gap.", "PBEsol": 0.429, "PBEsol+SOC": 0.414}, {"member": "0.54 nm, of Pt6Si6", "r²SCAN": 0.536, "PBEsol": 0.525, "RPBE": 0.516, "PBEsol+SOC": 0.542}, {"member": "0.72 nm, of Pt8Si8", "r²SCAN": 0.527, "PBEsol": 0.524, "RPBE": 0.485, "PBEsol+SOC": 0.464}, {"member": "0.90 nm, of Pt10Si10", "r²SCAN": 0.386, "PBEsol": 0.395, "RPBE": 0.374, "PBEsol+SOC": 0.401}, {"member": "1.08 nm, of Pt12Si12", "r²SCAN": 0.413, "PBEsol": 0.415, "RPBE": 0.41, "PBEsol+SOC": 0.407}, {"member": "1.45 nm, of Pt16Si16", "r²SCAN": 0.433, "PBEsol": 0.432, "RPBE": 0.416, "PBEsol+SOC": 0.42}]}, {"quantity": "the ballistic conductance per area along [001], in 1/(fΩ m²)", "methods_and_checks": ["Plane-wave DFT in VASP, for perfect, free-standing cuts through the crystal, relaxed in r²SCAN in their shortest repeat, and scaled to each other method's lattice. PBEsol+SOC has spin–orbit coupling. Sizes are nominal. The ballistic conductance counts the open channels at 300 K, and isn't a resistivity. It hasn't been checked against measurements."], "members": [{"member": "0.18 nm, of Pt2Si2", "note": "As cut, this single layer is a row of separate chains, rather than a bonded sheet. An atom moved by 0.7 Å from the ideal cut, so this has partly rebuilt itself, and may no longer have the named faces or the crystal's packing. In r²SCAN and PBEsol the conductance changes by over half within 0.1 eV of the chemical potential, so a small error in the levels would move it much. In RPBE it has a gap, so only thermal carriers conduct, and their number is very unsure, as these functionals usually underestimate gaps. The work function is then counted from within that gap.", "PBEsol": 0.386, "PBEsol+SOC": 0.389}, {"member": "0.54 nm, of Pt6Si6", "r²SCAN": 0.442, "PBEsol": 0.452, "RPBE": 0.441, "PBEsol+SOC": 0.428}, {"member": "0.72 nm, of Pt8Si8", "r²SCAN": 0.401, "PBEsol": 0.399, "RPBE": 0.365, "PBEsol+SOC": 0.361}, {"member": "0.90 nm, of Pt10Si10", "r²SCAN": 0.236, "PBEsol": 0.239, "RPBE": 0.231, "PBEsol+SOC": 0.256}, {"member": "1.08 nm, of Pt12Si12", "r²SCAN": 0.345, "PBEsol": 0.353, "RPBE": 0.344, "PBEsol+SOC": 0.336}, {"member": "1.45 nm, of Pt16Si16", "r²SCAN": 0.336, "PBEsol": 0.343, "RPBE": 0.337, "PBEsol+SOC": 0.324}]}, {"quantity": "the excess energy over the bulk and any surplus element, for the nominal surface, as a mean of both faces, in J/m²", "methods_and_checks": ["Plane-wave DFT in VASP, for perfect, free-standing cuts through the crystal, relaxed in r²SCAN in their shortest repeat, and scaled to each other method's lattice. PBEsol+SOC has spin–orbit coupling. Sizes are nominal. The ballistic conductance counts the open channels at 300 K, and isn't a resistivity. It hasn't been checked against measurements."], "members": [{"member": "0.18 nm, of Pt2Si2", "note": "As cut, this single layer is a row of separate chains, rather than a bonded sheet. An atom moved by 0.7 Å from the ideal cut, so this has partly rebuilt itself, and may no longer have the named faces or the crystal's packing. In r²SCAN and PBEsol the conductance changes by over half within 0.1 eV of the chemical potential, so a small error in the levels would move it much. In RPBE it has a gap, so only thermal carriers conduct, and their number is very unsure, as these functionals usually underestimate gaps. The work function is then counted from within that gap.", "r²SCAN": 1.68, "PBEsol": 1.84, "RPBE": 1.31}, {"member": "0.54 nm, of Pt6Si6", "r²SCAN": 1.56, "PBEsol": 1.69, "RPBE": 1.22}, {"member": "0.72 nm, of Pt8Si8", "r²SCAN": 1.57, "PBEsol": 1.71, "RPBE": 1.25}, {"member": "0.90 nm, of Pt10Si10", "r²SCAN": 1.56, "PBEsol": 1.7, "RPBE": 1.24}, {"member": "1.08 nm, of Pt12Si12", "r²SCAN": 1.56, "PBEsol": 1.7, "RPBE": 1.23}, {"member": "1.45 nm, of Pt16Si16", "r²SCAN": 1.55, "PBEsol": 1.69, "RPBE": 1.23}], "agreement": {"margin": 0.03, "all methods": {"on_each_member's_sign": {"agree": 6, "disagree": 0}, "on_each_pair's_order": {"agree": 5, "disagree": 0, "too_close_to_tell": 10}}, "PBEsol against r²SCAN": {"on_each_member's_sign": {"agree": 6, "disagree": 0}, "on_each_pair's_order": {"agree": 5, "disagree": 0, "too_close_to_tell": 10}, "mean_difference": 0.142, "mean_absolute_difference_as_percent_of_the_mean_size": 9.0, "mean_absolute_difference_in_changes_between_members_as_percent_of_their_mean_size": 22.1}, "RPBE against r²SCAN": {"on_each_member's_sign": {"agree": 6, "disagree": 0}, "on_each_pair's_order": {"agree": 5, "disagree": 0, "too_close_to_tell": 10}, "mean_difference": -0.333, "mean_absolute_difference_as_percent_of_the_mean_size": 21.1, "mean_absolute_difference_in_changes_between_members_as_percent_of_their_mean_size": 47.1}}}]}